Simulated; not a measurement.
{"formula": "SrRh2InSi", "space_group": "P4/nmm", "property": "Bader charges", "method": {"name": "r²SCAN, with Bader's analysis of the density", "program": "our DFT code", "known_error": "In our tests on over 100 crystals, our DFT code's and VASP's mean charges of an element differed by 0.01 e in the median, and by about 0.3 e at most, in perchlorates, where our DFT code's match a calculation with all the electrons."}, "notes": ["Sites are numbered by element in the order of the structure's list, and are given only where an element's atoms differ by 0.05 e or more.", "A Bader charge is not an oxidation state: in a salt it's usually smaller, and in an alloy it also counts how the atoms share the space.", "Our own script averages the atoms' charges, and gives any maximum of the density on a bond between two like atoms of a non-metal or metalloid to those atoms.", "Electrons between the atoms, as in an electride, count as an atom's unless the density has a maximum there."], "structure": {"origin_choice": 2, "cell": {"a": 4.284, "c": 10.577}, "sites": [["Sr", "2c", 0.25, 0.25, 0.237], ["Rh", "2a", 0.75, 0.25, 0], ["Rh", "2c", 0.25, 0.25, 0.6648], ["In", "2b", 0.75, 0.25, 0.5], ["Si", "2c", 0.25, 0.25, 0.8903]], "relaxed_in": "r²SCAN", "starting_structure": "a guess, made by putting other elements into another crystal's structure, and relaxing or resizing it with learned potentials"}, "values": {"mean_charges_e": {"Sr": 1.39, "Rh": -1.04, "In": 0.23, "Si": 0.47}, "charges_of_unlike_sites_e": {"Rh1": -0.92, "Rh2": -1.17}, "mean_basin_volumes_Å3": {"Sr": 17.3, "Rh": 22.5, "In": 20.4, "Si": 14.4}}, "ground_state": {"method": "r²SCAN", "program": "our DFT code", "energy_above_hull_meV_per_atom": 14, "magnetic_order": "none"}, "run_times": {"this_property": ["Our DFT code, r²SCAN single point with Bader charges (10 atoms, 432 k-points): 27 s on 4 vCPUs (AMD EPYC)."]}}